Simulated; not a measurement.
{"material": "P3m1 CuScS₂(11-20) on F-43m InSb(110)", "family": "junctions of semiconductors and insulators", "design": {"substrate": "InSb", "film": "CuScS2", "fit": 1}, "method": "One abrupt interface between two stoichiometric slabs in vacuum, at 0 K, with the film strained to the substrate. Indices are on the axes of each space group's standard setting. Each crystal was relaxed beforehand in r²SCAN+rVV10 in VASP. The learned potential PET-MAD ranked its faces and endings, and with D3 chose the arrangement, and but for magnetic metals and some other magnets set the film's thinning and inner displacements and each slab's far face, which DFT holds as they are. r²SCAN+rVV10 in our DFT code (PAW, 480 eV, dipole correction) relaxed up to 6 Å on each side of the interface, and the same atoms of each slab alone, for up to three pairs of endings. The values are those of the pair with the highest work of separation less the cost of its two cuts, which is the potential's less what the bare slabs gain in DFT. Band edges are those of the unstrained bulk crystals in HSE06, plus any spin–orbit shift from r²SCAN in VASP, lined up by the atoms' potentials in each slab's middle, and followed to the interface along any field there.", "check_against_measurements": {"summary": "The valence offsets were compared with published measurements on 103 pairs, whatever face was measured, and the conduction offsets on 40, many of them derived from measured gaps. They were 0.91 and 0.93 eV off (root mean square). Half of the valence offsets were within 0.38 eV, but 19 missed by over 1 eV, and the worst by 3.9 eV. Sorted afterwards, those with a face that is said to be made neutral by a partly filled plane, or with a warning of a field, did no better than predicting no change, and those with a gap of over 6 eV were about 1.2 eV off. The work and the dipole are unchecked. About a fifth of the library was added after this comparison: most of its magnets, ordered alloys and semimetals, every crystal of over 24 atoms, and those with Pr, Nd or a noble gas.", "properties": {"valence offset": {"bar": "missed, with a mean error in a change of 0.92 eV, against a bar of 0.35 and 1.76 for predicting no change", "least_change_taken_as_resolved": "0.95 eV"}, "conduction offset": {"bar": "missed, with a mean error in a change of 0.70 eV, against a bar of 0.35 and 1.42 for predicting no change", "least_change_taken_as_resolved": "0.95 eV"}}}, "known_limit": "Our DFT code often warns that a k-mesh, which is shifted off Γ, lacks the crystal's symmetry. For 107 bulk crystals with that warning, the HSE06 gaps were within 0.1 eV of VASP's. Its effect on the slabs is untested.", "warnings": ["Nothing tests how far the two crystals would react in time, or whether this interface could be grown. Other faces, endings or oxygen contents can give very different values."], "caution": "Some of these results are doubtful; see the notes after them.", "substrate": {"formula": "InSb", "space_group": "F-43m", "lattice_lengths_A": [6.528, 6.528, 6.528], "face": "(110)", "cells_in_the_ending": 1, "outer_planes_before_relaxing": "InSb, InSb at 2.3 Å", "on_the_relaxed_bare_face": "each element's outermost atom lies at a depth of 0.0 Å for Sb and 0.8 Å for In", "hse06_gap_eV": 0.09, "r2scan_rvv10_gap_without_spin_orbit_coupling_eV": 0.09, "spin_orbit_coupling_included": true, "bare_ionisation_energy_eV": 4.59, "bare_electron_affinity_eV": 4.5}, "film": {"formula": "CuScS2", "space_group": "P3m1", "lattice_lengths_A": [3.725, 3.725, 5.982], "face": "(11-20)", "cells_in_the_ending": 1, "outer_planes_before_relaxing": "CuScS₂, CuScS₂ at 1.9 Å", "on_the_relaxed_bare_face": "each element's outermost atom lies at a depth of 0.0 Å for S, 0.4 Å for Sc and 0.6 Å for Cu", "note": "The lattice lengths are the unstrained crystal's, and the bare levels the strained film's.", "hse06_gap_eV": 1.85, "r2scan_rvv10_gap_without_spin_orbit_coupling_eV": 1.05, "spin_orbit_coupling_included": true, "bare_ionisation_energy_eV": 5.35, "bare_electron_affinity_eV": 3.5}, "fit": "3 cells of CuScS₂(11-20) on 4 of InSb(110), with [1-100] along [001], in 120.5 Å² and 224 atoms; the film is strained by +2.9% and +1.2% in the plane and −1.2% along its normal", "values": {"valence_offset_eV": -0.74, "conduction_offset_eV": 1.02, "work_of_separation_J_per_m2": 0.57, "shortest_distance_across_A": 2.61, "interface_dipole_eV": 0.02, "alignment": "straddling (type I), with the lower conduction edge in InSb and the higher valence edge in InSb"}, "standard_errors": {}, "definitions": {"valence_offset_eV": "The film's valence edge less the substrate's.", "conduction_offset_eV": "The film's conduction edge less the substrate's.", "work_of_separation_J_per_m2": "The energy to part the interface into two relaxed slabs, with the film still strained.", "shortest_distance_across_A": "The shortest distance between an atom of the substrate and one of the film.", "interface_dipole_eV": "How far joining raises the film's levels against the substrate's, from where a common vacuum level puts them."}, "search": ["the learned potential PET-MAD, with D3's dispersion, relaxed 32 placings, and has a work of separation of 0.58 J/m² for this one", "InSb ends, before relaxing and in one cell of its face, in InSb, InSb at 2.3 Å", "CuScS₂ ends, before relaxing and in one cell of its face, in CuScS₂, CuScS₂ at 1.9 Å"], "other_endings": [], "bonding": "shortest distance across 2.61 Å (S–In, the film's atom first); contacts within 1.17 times their covalent radii and 0.7 Å of both atoms' shortest: S–In 2.5 per nm² at 2.61–2.80 Å, Sc–Sb 3.3 per nm² at 2.86–3.22 Å, Sc–In 0.8 per nm² at 3.35 Å", "structure": {"cell_A": [[0.0, 6.528, 0.0], [-18.463, 0.0, 0.0], [0.0, 0.0, 57.6]], "symbols": "In Sb In Sb In Sb In Sb In Sb In Sb In Sb In Sb In Sb In Sb In Sb In Sb In Sb In Sb In Sb In Sb In Sb In Sb In Sb In Sb In Sb In Sb In Sb In Sb In Sb In Sb In Sb In Sb In Sb In Sb In Sb In Sb In Sb In Sb In Sb In Sb In Sb In Sb In Sb In Sb Cu Sc S S Cu Sc S S Cu Sc S S Cu Sc S S Cu Sc S S Cu Sc S S Cu Sc S S Cu Sc S S Cu Sc S S Cu Sc S S Cu Sc S S Cu Sc S S Cu Sc S S Cu Sc S S Cu Sc S S Cu Sc S S Cu Sc S S Cu Sc S S Cu Sc S S Cu Sc S S Cu Sc S S Cu Sc S S Cu Sc S S Cu Sc S S Cu Sc S S Cu Sc S S Cu Sc S S Cu Sc S S Cu Sc S S Cu Sc S S Cu Sc S S Cu Sc S S Cu Sc S S Cu Sc S S Cu Sc S S Cu Sc S S", "substrate_atoms": 80, "positions_from_the_learned_potential_A": [[-11.54, 3.73, 7.76], [-13.85, 5.1, 6.94], [-13.84, 6.47, 9.44], [-11.53, 1.58, 9.54], [-11.54, 3.26, 11.81], [-13.85, 4.9, 11.81], [-13.85, 0.0, 14.12], [-11.54, 1.63, 14.12], [-11.54, 3.26, 16.43], [-13.85, 4.9, 16.43], [-13.85, 0.0, 18.74], [-11.54, 1.63, 18.74], [-11.54, 3.26, 21.04], [-13.85, 4.9, 21.04], [-13.85, 0.0, 23.35], [-11.54, 1.63, 23.35], [-11.62, 3.46, 25.47], [-13.96, 4.98, 25.66], [-14.03, 0.47, 27.62], [-11.63, 1.93, 27.77], [-6.93, 3.73, 7.76], [-9.23, 5.1, 6.94], [-9.22, 6.47, 9.44], [-6.92, 1.58, 9.54], [-6.92, 3.26, 11.81], [-9.23, 4.9, 11.81], [-9.23, 0.0, 14.12], [-6.92, 1.63, 14.12], [-6.92, 3.26, 16.43], [-9.23, 4.9, 16.43], [-9.23, 0.0, 18.74], [-6.92, 1.63, 18.74], [-6.92, 3.26, 21.04], [-9.23, 4.9, 21.04], [-9.23, 0.0, 23.35], [-6.92, 1.63, 23.35], [-6.97, 3.21, 25.7], [-9.25, 4.9, 25.68], [-9.52, 0.13, 27.89], [-6.98, 1.45, 27.87], [-2.31, 3.73, 7.76], [-4.62, 5.1, 6.94], [-4.61, 6.47, 9.44], [-2.3, 1.58, 9.54], [-2.31, 3.26, 11.81], [-4.62, 4.9, 11.81], [-4.62, 0.0, 14.12], [-2.31, 1.63, 14.12], [-2.31, 3.26, 16.43], [-4.62, 4.9, 16.43], [-4.62, 0.0, 18.74], [-2.31, 1.63, 18.74], [-2.31, 3.26, 21.04], [-4.62, 4.9, 21.04], [-4.62, 0.0, 23.35], [-2.31, 1.63, 23.35], [-2.26, 3.05, 25.83], [-4.56, 4.72, 25.63], [-4.57, 6.5, 27.8], [-2.15, 1.44, 28.15], [-16.16, 3.73, 7.76], [-18.46, 5.1, 6.94], [-18.46, 6.47, 9.44], [-16.15, 1.58, 9.54], [-16.15, 3.26, 11.81], [0.0, 4.9, 11.81], [0.0, 0.0, 14.12], [-16.15, 1.63, 14.12], [-16.15, 3.26, 16.43], [0.0, 4.9, 16.43], [0.0, 0.0, 18.74], [-16.15, 1.63, 18.74], [-16.15, 3.26, 21.04], [0.0, 4.9, 21.04], [0.0, 0.0, 23.35], [-16.15, 1.63, 23.35], [-16.17, 3.26, 25.62], [-0.02, 4.81, 25.6], [-18.15, 0.09, 27.68], [-16.23, 2.11, 28.14], [-15.02, 2.51, 50.03], [-12.25, 5.21, 50.26], [-10.9, 3.2, 50.66], [-13.69, 0.74, 50.6], [-14.68, 6.31, 48.78], [-12.2, 1.96, 48.89], [-10.81, 6.33, 48.66], [-13.85, 4.07, 48.74], [-14.76, 2.96, 46.88], [-12.23, 5.19, 46.82], [-10.87, 3.03, 46.89], [-13.79, 0.84, 46.87], [-14.73, 6.26, 45.05], [-12.22, 1.92, 45.05], [-10.85, 6.28, 45.05], [-13.8, 4.1, 45.05], [-14.73, 3.0, 43.21], [-12.22, 5.18, 43.21], [-10.85, 3.02, 43.21], [-13.8, 0.84, 43.21], [-14.73, 6.26, 41.37], [-12.22, 1.92, 41.37], [-10.85, 6.28, 41.37], [-13.8, 4.1, 41.37], [-14.73, 3.0, 39.53], [-12.22, 5.18, 39.53], [-10.85, 3.02, 39.53], [-13.8, 0.84, 39.53], [-14.73, 6.26, 37.69], [-12.22, 1.92, 37.69], [-10.85, 6.28, 37.69], [-13.8, 4.1, 37.69], [-14.73, 3.0, 35.85], [-12.22, 5.18, 35.85], [-10.85, 3.02, 35.85], [-13.8, 0.84, 35.85], [-14.73, 6.26, 33.98], [-12.25, 1.93, 34.06], [-10.89, 6.3, 34.0], [-13.81, 4.1, 34.01], [-14.74, 3.08, 32.07], [-12.26, 5.19, 32.07], [-10.83, 3.06, 32.23], [-13.87, 0.83, 32.09], [-15.03, 5.88, 30.7], [-12.25, 2.02, 30.55], [-10.8, 6.35, 30.3], [-13.72, 4.09, 30.28], [-2.71, 2.51, 50.03], [-18.4, 5.21, 50.26], [-17.05, 3.2, 50.66], [-1.38, 0.74, 50.6], [-2.37, 6.31, 48.78], [-18.36, 1.96, 48.89], [-16.96, 6.33, 48.66], [-1.55, 4.07, 48.74], [-2.45, 2.96, 46.88], [-18.39, 5.19, 46.82], [-17.03, 3.03, 46.89], [-1.48, 0.84, 46.87], [-2.42, 6.26, 45.05], [-18.38, 1.92, 45.05], [-17.01, 6.28, 45.05], [-1.49, 4.1, 45.05], [-2.42, 3.0, 43.21], [-18.38, 5.18, 43.21], [-17.01, 3.02, 43.21], [-1.49, 0.84, 43.21], [-2.42, 6.26, 41.37], [-18.38, 1.92, 41.37], [-17.01, 6.28, 41.37], [-1.49, 4.1, 41.37], [-2.42, 3.0, 39.53], [-18.38, 5.18, 39.53], [-17.01, 3.02, 39.53], [-1.49, 0.84, 39.53], [-2.42, 6.26, 37.69], [-18.38, 1.92, 37.69], [-17.01, 6.28, 37.69], [-1.49, 4.1, 37.69], [-2.42, 3.0, 35.85], [-18.38, 5.18, 35.85], [-17.01, 3.02, 35.85], [-1.49, 0.84, 35.85], [-2.44, 6.24, 34.02], [-18.36, 1.91, 34.03], [-17.01, 6.27, 34.0], [-1.5, 4.1, 34.05], [-2.4, 3.06, 32.12], [-18.43, 5.14, 32.12], [-17.02, 2.99, 32.14], [-1.52, 0.87, 32.2], [-2.6, 5.93, 30.88], [-0.06, 1.97, 30.41], [-17.19, 6.22, 30.22], [-1.45, 4.1, 30.34], [-8.87, 2.51, 50.03], [-6.1, 5.21, 50.26], [-4.75, 3.2, 50.66], [-7.54, 0.74, 50.6], [-8.53, 6.31, 48.78], [-6.05, 1.96, 48.89], [-4.66, 6.33, 48.66], [-7.7, 4.07, 48.74], [-8.6, 2.96, 46.88], [-6.08, 5.19, 46.82], [-4.72, 3.03, 46.89], [-7.63, 0.84, 46.87], [-8.57, 6.26, 45.05], [-6.07, 1.92, 45.05], [-4.7, 6.28, 45.05], [-7.65, 4.1, 45.05], [-8.57, 3.0, 43.21], [-6.07, 5.18, 43.21], [-4.7, 3.02, 43.21], [-7.65, 0.84, 43.21], [-8.57, 6.26, 41.37], [-6.07, 1.92, 41.37], [-4.7, 6.28, 41.37], [-7.65, 4.1, 41.37], [-8.57, 3.0, 39.53], [-6.07, 5.18, 39.53], [-4.7, 3.02, 39.53], [-7.65, 0.84, 39.53], [-8.57, 6.26, 37.69], [-6.07, 1.92, 37.69], [-4.7, 6.28, 37.69], [-7.65, 4.1, 37.69], [-8.57, 3.0, 35.85], [-6.07, 5.18, 35.85], [-4.7, 3.02, 35.85], [-7.65, 0.84, 35.85], [-8.62, 6.24, 34.03], [-6.06, 1.92, 34.07], [-4.71, 6.29, 34.02], [-7.66, 4.11, 34.06], [-8.56, 3.09, 32.14], [-6.11, 5.16, 32.14], [-4.67, 3.05, 32.22], [-7.68, 0.88, 32.22], [-8.76, 5.87, 30.97], [-6.18, 2.0, 30.58], [-4.72, 6.35, 30.37], [-7.57, 4.1, 30.36]], "relaxed_positions_A": [[-11.54, 3.73, 7.76], [-13.85, 5.1, 6.94], [-13.84, 6.47, 9.44], [-11.53, 1.58, 9.54], [-11.54, 3.26, 11.81], [-13.85, 4.9, 11.81], [-13.85, 0.0, 14.12], [-11.54, 1.63, 14.12], [-11.54, 3.26, 16.43], [-13.85, 4.9, 16.43], [-13.85, 0.0, 18.74], [-11.54, 1.63, 18.74], [-11.54, 3.26, 21.04], [-13.85, 4.9, 21.04], [-13.85, 0.0, 23.35], [-11.54, 1.63, 23.35], [-11.62, 3.46, 25.47], [-13.95, 5.0, 25.68], [-14.04, 0.45, 27.69], [-11.63, 1.94, 27.79], [-6.93, 3.73, 7.76], [-9.23, 5.1, 6.94], [-9.22, 6.47, 9.44], [-6.92, 1.58, 9.54], [-6.92, 3.26, 11.81], [-9.23, 4.9, 11.81], [-9.23, 0.0, 14.12], [-6.92, 1.63, 14.12], [-6.92, 3.26, 16.43], [-9.23, 4.9, 16.43], [-9.23, 0.0, 18.74], [-6.92, 1.63, 18.74], [-6.92, 3.26, 21.04], [-9.23, 4.9, 21.04], [-9.23, 0.0, 23.35], [-6.92, 1.63, 23.35], [-6.96, 3.21, 25.7], [-9.24, 4.89, 25.69], [-9.5, 0.15, 27.87], [-6.97, 1.45, 27.87], [-2.31, 3.73, 7.76], [-4.62, 5.1, 6.94], [-4.61, 6.47, 9.44], [-2.3, 1.58, 9.54], [-2.31, 3.26, 11.81], [-4.62, 4.9, 11.81], [-4.62, 0.0, 14.12], [-2.31, 1.63, 14.12], [-2.31, 3.26, 16.43], [-4.62, 4.9, 16.43], [-4.62, 0.0, 18.74], [-2.31, 1.63, 18.74], [-2.31, 3.26, 21.04], [-4.62, 4.9, 21.04], [-4.62, 0.0, 23.35], [-2.31, 1.63, 23.35], [-2.24, 3.04, 25.83], [-4.55, 4.7, 25.62], [-4.57, 6.48, 27.77], [-2.19, 1.46, 28.17], [-16.16, 3.73, 7.76], [-18.46, 5.1, 6.94], [-18.46, 6.47, 9.44], [-16.15, 1.58, 9.54], [-16.15, 3.26, 11.81], [0.0, 4.9, 11.81], [0.0, 0.0, 14.12], [-16.15, 1.63, 14.12], [-16.15, 3.26, 16.43], [0.0, 4.9, 16.43], [0.0, 0.0, 18.74], [-16.15, 1.63, 18.74], [-16.15, 3.26, 21.04], [0.0, 4.9, 21.04], [0.0, 0.0, 23.35], [-16.15, 1.63, 23.35], [-16.16, 3.26, 25.61], [-0.01, 4.81, 25.61], [-18.19, 0.11, 27.69], [-16.25, 2.13, 28.15], [-15.02, 2.53, 50.04], [-12.25, 5.23, 50.27], [-10.9, 3.21, 50.66], [-13.69, 0.76, 50.61], [-14.68, 6.32, 48.78], [-12.2, 1.97, 48.9], [-10.81, 6.34, 48.67], [-13.86, 4.09, 48.75], [-14.76, 2.97, 46.88], [-12.23, 5.2, 46.83], [-10.87, 3.04, 46.9], [-13.79, 0.85, 46.88], [-14.73, 6.27, 45.06], [-12.22, 1.93, 45.06], [-10.86, 6.3, 45.06], [-13.8, 4.11, 45.06], [-14.73, 3.01, 43.22], [-12.22, 5.2, 43.22], [-10.86, 3.03, 43.22], [-13.8, 0.85, 43.22], [-14.73, 6.27, 41.38], [-12.22, 1.93, 41.38], [-10.86, 6.3, 41.38], [-13.8, 4.11, 41.38], [-14.73, 3.01, 39.54], [-12.22, 5.2, 39.54], [-10.86, 3.03, 39.54], [-13.8, 0.85, 39.54], [-14.73, 6.27, 37.7], [-12.22, 1.93, 37.7], [-10.86, 6.3, 37.7], [-13.8, 4.11, 37.7], [-14.73, 3.01, 35.86], [-12.22, 5.2, 35.86], [-10.86, 3.03, 35.86], [-13.8, 0.85, 35.86], [-14.72, 6.26, 34.0], [-12.26, 1.94, 34.08], [-10.89, 6.31, 34.01], [-13.81, 4.11, 34.01], [-14.73, 3.08, 32.05], [-12.26, 5.22, 32.08], [-10.83, 3.08, 32.25], [-13.87, 0.84, 32.11], [-15.01, 5.88, 30.69], [-12.25, 2.04, 30.58], [-10.82, 6.36, 30.32], [-13.71, 4.1, 30.28], [-2.71, 2.53, 50.04], [-18.4, 5.23, 50.27], [-17.06, 3.21, 50.66], [-1.38, 0.76, 50.61], [-2.37, 6.32, 48.78], [-18.36, 1.97, 48.9], [-16.97, 6.34, 48.67], [-1.55, 4.09, 48.75], [-2.45, 2.97, 46.88], [-18.39, 5.2, 46.83], [-17.03, 3.04, 46.9], [-1.48, 0.85, 46.88], [-2.42, 6.27, 45.06], [-18.38, 1.93, 45.06], [-17.01, 6.3, 45.06], [-1.5, 4.11, 45.06], [-2.42, 3.01, 43.22], [-18.38, 5.2, 43.22], [-17.01, 3.03, 43.22], [-1.5, 0.85, 43.22], [-2.42, 6.27, 41.38], [-18.38, 1.93, 41.38], [-17.01, 6.3, 41.38], [-1.5, 4.11, 41.38], [-2.42, 3.01, 39.54], [-18.38, 5.2, 39.54], [-17.01, 3.03, 39.54], [-1.5, 0.85, 39.54], [-2.42, 6.27, 37.7], [-18.38, 1.93, 37.7], [-17.01, 6.3, 37.7], [-1.5, 4.11, 37.7], [-2.42, 3.01, 35.86], [-18.38, 5.2, 35.86], [-17.01, 3.03, 35.86], [-1.5, 0.85, 35.86], [-2.43, 6.25, 34.03], [-18.37, 1.91, 34.03], [-17.0, 6.29, 34.01], [-1.5, 4.11, 34.05], [-2.39, 3.07, 32.11], [-18.44, 5.16, 32.13], [-17.01, 3.01, 32.16], [-1.51, 0.89, 32.21], [-2.61, 5.95, 30.9], [-0.06, 2.0, 30.43], [-17.18, 6.24, 30.23], [-1.43, 4.14, 30.35], [-8.87, 2.53, 50.04], [-6.1, 5.23, 50.27], [-4.75, 3.21, 50.66], [-7.54, 0.76, 50.61], [-8.53, 6.32, 48.78], [-6.05, 1.97, 48.9], [-4.66, 6.34, 48.67], [-7.7, 4.09, 48.75], [-8.6, 2.97, 46.88], [-6.08, 5.2, 46.83], [-4.72, 3.04, 46.9], [-7.64, 0.85, 46.88], [-8.58, 6.27, 45.06], [-6.07, 1.93, 45.06], [-4.7, 6.3, 45.06], [-7.65, 4.11, 45.06], [-8.58, 3.01, 43.22], [-6.07, 5.2, 43.22], [-4.7, 3.03, 43.22], [-7.65, 0.85, 43.22], [-8.58, 6.27, 41.38], [-6.07, 1.93, 41.38], [-4.7, 6.3, 41.38], [-7.65, 4.11, 41.38], [-8.58, 3.01, 39.54], [-6.07, 5.2, 39.54], [-4.7, 3.03, 39.54], [-7.65, 0.85, 39.54], [-8.58, 6.27, 37.7], [-6.07, 1.93, 37.7], [-4.7, 6.3, 37.7], [-7.65, 4.11, 37.7], [-8.58, 3.01, 35.86], [-6.07, 5.2, 35.86], [-4.7, 3.03, 35.86], [-7.65, 0.85, 35.86], [-8.61, 6.25, 34.05], [-6.06, 1.92, 34.08], [-4.71, 6.3, 34.03], [-7.66, 4.12, 34.06], [-8.56, 3.09, 32.13], [-6.11, 5.16, 32.14], [-4.67, 3.05, 32.23], [-7.7, 0.88, 32.24], [-8.75, 5.9, 30.93], [-6.2, 2.0, 30.6], [-4.73, 6.35, 30.38], [-7.58, 4.11, 30.35]], "largest_force_eV_per_A": 0.031}, "notes_on_the_results": {"warnings": ["r²SCAN inverts InSb's bands, at least with spin–orbit coupling, so its shifts are those of its p and s levels at Γ, which were told apart once beforehand. Its edges are less sure for that.", "In the slab of CuScS₂, the elements' potentials have shifted from the bulk's by amounts that differ by 0.38 eV, and their mean places its edges."]}, "run_times": ["structure search with the learned potential PET-MAD and D3 (224 atoms): 341 s on 16 vCPUs (AMD EPYC).", "r²SCAN+rVV10 potentials and edges of a bulk crystal in our DFT code, 2 runs (2 to 4 atoms): 5 to 6 s each on 16 vCPUs (AMD EPYC).", "HSE06 band edges of a bulk crystal in our DFT code, 2 runs (2 to 4 atoms): 6 to 11 s each on 16 vCPUs (AMD EPYC, Intel Xeon).", "r²SCAN+rVV10 relaxation of a slab in our DFT code (224 atoms): 621 s on 60 vCPUs (Intel Xeon).", "r²SCAN+rVV10 single point of a slab in our DFT code (224 atoms): 308 s on 60 vCPUs (Intel Xeon).", "r²SCAN+rVV10 relaxation of a slab in our DFT code, 2 runs (80 to 144 atoms): 258 to 287 s each on 16 vCPUs (AMD EPYC).", "r²SCAN+rVV10 single point of a slab in our DFT code, 2 runs (80 to 144 atoms): 68 to 138 s each on 16 vCPUs (AMD EPYC)."]}